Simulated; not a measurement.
{"film": "amorphous In–Zn oxide (In:Zn = 1:5)", "defect": "one added O", "series": "Added O atoms in amorphous In–Zn oxide (In:Zn = 1:5), from site to site", "method": "Plane-wave PAW DFT in our DFT code, at the one k-point (¼, ¼, ¼) and at the film's own fixed lattice. r²SCAN found the structures, with the middle of a smooth cutoff at 330 eV in the searches and then at 540 eV. HSE06, DD-PBE0 and HISS are single points at those structures, at 510 eV. DD-PBE0 has 1/ε∞ = 0.253 of exact exchange, by the film's calculated ε∞, and HISS is a double range-separated hybrid. An even number of electrons was relaxed without spin, and then tested for a lower magnetic state in r²SCAN, but in the hybrids only at a peroxide's saddles with a narrow gap. \"HSE06, relaxed\" is no single point, but has each structure converged again in HSE06. At each charge DFT relaxed starting structures about the site. Where a first round of those gave a form of the wanted sort, with an even number of electrons, a learned potential proposed more. The lowest form of that sort was taken, which needn't be the lowest in the cell. Where hops were searched, it then settled, step by step, into any lower minimum that it reaches with its charge kept, either over less than 0.2 eV or, if that minimum is no hop away, by a way no higher than its lowest hop. The film wasn't annealed about it. At −2 the added O is an oxide ion like the rest, and is taken to be the one that is left over when all O are matched to the perfect film's sites by the least movement. At 0 two O are bonded, as a peroxide. The first starts lay within about 3.5 Å of the chosen O, and were followed wherever they relaxed to. The charge −1, which has one hole within 4.2 Å of the added O, was searched from their forms. A single hole counts as trapped if two atoms have at least 0.45 of its spin in r²SCAN, by Hirshfeld's moments. r²SCAN tends to spread a hole, and to distort the film too little about it. It may find none where a hybrid would, and the hybrids' single points may bind one too weakly. That, or a missed form, would make the correlation energy U too low. So a hole was also relaxed in HSE06 directly, with the metals pushed back from one O near the defect, and the spin set there. It began from r²SCAN's lowest minimum, or from the form with no hole, and r²SCAN's starts may include its result. In \"HSE06, relaxed\", levels and comparisons between sites take the lower of the two forms, unless that hole went over 4.2 Å away. Where it's over 0.1 eV the lower, those comparisons leave out the other methods' values that involve this charge, as a film's means always do. They leave out those values in every method where HSE06's hole didn't stay at the defect, and r²SCAN's lies over 0.2 eV above one that spread or went elsewhere. A hop moves the defect by over 1.5 Å, or changes which anions are bonded to each other. It keeps its charge all the way, and in r²SCAN has a barrier back of at least 0.15 eV. Ways on which the charge leaves for a band weren't aimed at, and don't count. An oxide ion often moves by pushing on the next, so any O within 3 Å of it may make that move. But where the spare's own place moves no more than 1.5 Å, it's called a rearrangement, and isn't ranked among the ion's hops. A peroxide's paths were searched without spin, so a lower one on which its two holes part would be missed. A hop's barrier is r²SCAN's highest saddle over the start, with no zero-point energy or correction for images. Where it has several, those within 0.1 eV of that one were tested too, and some lower ones, as where its prefactor is large. So was every saddle at which a peroxide's bond is over 1.6 Å long, or shared with a third O, as the hybrids raise those. Its rate adds the waiting time over any of them that lengthens the wait by a quarter or more in some method. An untested one may still be the slowest. A rate is along that one way, and counts no time in any minimum but the start. A hop's end may fall further. A single hop may be undone, so these aren't the activation energies of diffusion. Climbing-image nudged elastic bands (NEBs) ran towards the likeliest neighbouring minima. A saddle was sought at each hump, and any that converged was relaxed down both sides, until saddles, or NEBs with no hump, joined the two ends, or a few rounds had run. The lowest hops found are given, with each sort of end in turn. Rates are from harmonic transition-state theory with quantum modes and no thermal expansion, times Skodje and Truhlar's tunnelling factor for a parabolic barrier. A prefactor is one saddle's rate divided by exp(−barrier/kT), so it includes the zero-point energy, which the barrier leaves out. Every method's rate has r²SCAN's prefactor, in which any other mode within 15 cm⁻¹ of zero counts as 15. The modes are the whole cell's, at the lower cutoff. Structures and charges are r²SCAN's. A way that was still unjoined after a few rounds of NEBs was dropped, unless those put it under every joined hop, in which case more were run. In, Ga and Zn count as bonded to O, F or N within 2.65, 2.35 and 2.5 Å, and to Cl within 0.35 more. Two anions are bonded within 2.1 Å, or 2.3 with Cl. A metal's count of O leaves out an added O₂. Its bond to O is broken or made if it passes that length by 0.15 Å on both sides.", "film's_making": "The film is modelled by 6 cubic, periodic and stoichiometric cells of 150 atoms, with no surface and no hydrogen of their own. A learned potential cooled each from a melt, at 30 K/ps from 1,900 to 700 K, at no pressure. Most compositions were cooled more slowly, but those like this one then tend to crystallise. 2 more of this film's cells were dropped for beginning to crystallise. r²SCAN relaxed the cells to zero pressure, though a cube keeps a shear stress of about 1 GPa, and aged them: it put a vacancy (neutral, and +2) or a proton at each O, or a hydride beside each metal atom, relaxed, undid that and relaxed again, and kept any form that was over 0.04 eV lower with no O–O or metal–metal bond. A wider search can still find lower ones. A sputtered or ALD film isn't made so, and its structure may differ.", "known_errors": "At 14 sites of seven such defects in two compositions, r²SCAN's search was repeated with about twice the starts and paths. Two, of F and Cl in an O's place, found lower starts and hadn't ended. Of the others' 14 lowest barriers, eight stayed within 0.05 eV, and six fell, by 3 to 23%, so a lower hop is often missed. Converged again in cells four times as large, in r²SCAN at the lower cutoff, 13 barriers moved by 0.06 eV (root mean square; 4% of their mean), and one of them by about 20%. Another, which moves 26 atoms, didn't converge there. At the same structures, 94 r²SCAN barriers, none of them O₂'s, differed in VASP by 0.05 eV (root mean square; 4% of their mean), and the oxide ion's by 9%. Against the RPA at the same structures, 131 barriers of F, Cl, N₂ and the oxide ion differed by 8% in r²SCAN, 4% in HSE06, 5% in DD-PBE0 and 14% in HISS (root mean squares, over their mean of 1.3 eV). But 31 of a peroxide were on average 5% under the RPA's in r²SCAN, and 28% over it in HSE06, 33% in DD-PBE0 and 55% in HISS. These defects' prefactors weren't tested, and nor was the harmonic approximation.", "lab_check": "We know of no measured barrier or rate that is surely this defect's, so these values are unchecked.", "cell": {"atoms": "In12 Zn60 O78", "side_Å": 12.18, "film's_density_g/cm³": 5.92}, "site": "cell 5, site 147, an O that was chosen at random, apart from its cell's others", "charges": [{"charge": "−2", "start": {"it_is": "an oxide ion", "its_anions": [{"atom": "O", "its_metals_(and_how_many_O_each_has)": "Zn at 2.00 Å (4 O), In at 2.09 Å (6 O), In at 2.24 Å (6 O), In at 2.27 Å (5 O)", "Bader_charge_e": -1.3}]}, "other_charges'_lowest_forms,_with_electrons_at_the_conduction_edge": {"0": {"away_Å": 1.4, "over_this_start,_with_that_move_but_no_barrier_eV": {"r²SCAN": 1.62, "HSE06": 1.95, "DD-PBE0": 2.59, "HISS": 2.88, "HSE06, relaxed": 1.98}}, "−1": {"away_Å": 0.3, "over_this_start,_with_that_move_but_no_barrier_eV": {"HSE06, relaxed": 1.53}}}, "search": "22 relaxations at neighbouring places, 17 NEBs and 18 saddles, some of which may be the same", "hops": [{"hop": "the spare oxide ion moves on", "the_spare's_place_moves,_whichever_O_takes_it,_by_Å": 4.39, "saddles_on_the_way": 2, "film's_change": {"furthest_move": "O by 2.16 Å", "move_over_0.5_Å": "7 O, 11 Zn and 1 In", "bonds_broken": "4 In–O and 11 Zn–O", "bonds_made": "3 In–O and 13 Zn–O"}, "saddle": {"its_unstable_mode_moves_most": "O", "moving_O's_metals": "Zn at 1.93 Å (4 O), Zn at 2.00 Å (4 O), In at 2.06 Å (5 O)", "atoms_within_3.5_Å_of_the_moving_O_xyz": "O 0.00 0.00 0.00; Zn -0.45 1.19 1.45; Zn 1.30 -1.17 0.98; In 0.49 -0.29 -1.98; O 1.74 -1.92 -0.80; Zn 2.08 1.77 0.10; O -1.27 1.04 -2.24; In -2.71 0.45 -0.72; O 2.55 0.40 1.34; O -2.31 1.49 1.17; O 0.71 2.70 1.20; O 0.12 -2.49 1.98; O 0.06 0.41 3.19", "imaginary_wavenumber_cm⁻¹": 102}, "end": {"it_is": "an oxide ion", "its_anions": [{"atom": "O", "its_metals_(and_how_many_O_each_has)": "Zn at 1.98 Å (4 O), Zn at 2.01 Å (5 O), Zn at 2.09 Å (5 O), Zn at 2.12 Å (5 O)", "Bader_charge_e": -1.29}]}, "end_over_the_start_eV": {"r²SCAN": 1.01, "HSE06": 1.09, "DD-PBE0": 1.09, "HISS": 1.15, "HSE06, relaxed": 1.09}, "barrier_eV": {"r²SCAN": 1.19, "HSE06": 1.24, "DD-PBE0": 1.24, "HISS": 1.26, "HSE06, relaxed": 1.25}, "barrier's_range_across_methods": {"eV": 0.07, "percent_of_their_mean": 6}, "zero-point_change_eV": 0.03, "rates": {"100 °C": {"prefactor_THz": 4.5, "log10_of_the_rate_per_second": {"r²SCAN": -3.4, "HSE06": -4.1, "DD-PBE0": -4.1, "HISS": -4.3, "HSE06, relaxed": -4.2}, "range_in_decades": 1.0}, "250 °C": {"prefactor_THz": 5.6, "log10_of_the_rate_per_second": {"r²SCAN": 1.3, "HSE06": 0.8, "DD-PBE0": 0.8, "HISS": 0.6, "HSE06, relaxed": 0.7}, "range_in_decades": 0.7}, "400 °C": {"prefactor_THz": 6.2, "log10_of_the_rate_per_second": {"r²SCAN": 3.9, "HSE06": 3.5, "DD-PBE0": 3.5, "HISS": 3.4, "HSE06, relaxed": 3.4}, "range_in_decades": 0.5}}, "notes": ["At the end, in r²SCAN, the highest filled level lies over the conduction edge or within 0.3 eV of it, so in a larger cell the band may take its electrons.", "Much of the cell rearranges on the way, so its barrier and prefactor may depend strongly on the cell's size."]}, {"hop": "the spare oxide ion moves on", "the_spare's_place_moves,_whichever_O_takes_it,_by_Å": 7.3, "saddles_on_the_way": 1, "film's_change": {"furthest_move": "O by 2.86 Å", "move_over_0.5_Å": "6 O, 2 Zn and 1 In", "bonds_broken": "4 In–O and 4 Zn–O", "bonds_made": "2 In–O and 8 Zn–O"}, "saddle": {"its_unstable_mode_moves_most": "O", "moving_O's_metals": "Zn at 1.88 Å (4 O), Zn at 1.97 Å (4 O), In at 2.01 Å (5 O)", "atoms_within_3.5_Å_of_the_moving_O_xyz": "O 0.00 0.00 0.00; Zn -1.74 -0.28 -0.64; Zn 0.60 -0.82 1.68; In 1.83 0.54 -0.64; O 2.04 0.62 1.49; O 0.39 -2.57 0.77; Zn -1.96 1.19 1.63; Zn 0.31 -1.72 -2.21; O -2.54 1.39 -0.19; O -2.39 -1.65 0.78; O 1.35 0.33 -2.71; O -1.65 -1.42 -2.15; O -0.56 2.76 1.40; O -1.27 0.19 3.06; Zn -1.39 3.04 -0.36; O 2.03 2.67 -0.67; Zn 1.42 2.83 1.34", "imaginary_wavenumber_cm⁻¹": 61}, "end": {"it_is": "an oxide ion", "its_anions": [{"atom": "O", "its_metals_(and_how_many_O_each_has)": "Zn at 1.91 Å (4 O), Zn at 1.94 Å (4 O), In at 2.11 Å (5 O), Zn at 2.25 Å (5 O)", "Bader_charge_e": -1.29}]}, "end_over_the_start_eV": {"r²SCAN": 1.09, "HSE06": 1.07, "DD-PBE0": 1.08, "HISS": 1.16, "HSE06, relaxed": 1.07}, "barrier_eV": {"r²SCAN": 1.26, "HSE06": 1.26, "DD-PBE0": 1.26, "HISS": 1.36, "HSE06, relaxed": 1.26}, "barrier's_range_across_methods": {"eV": 0.1, "percent_of_their_mean": 8}, "zero-point_change_eV": -0.05, "rates": {"100 °C": {"prefactor_THz": 81.0, "log10_of_the_rate_per_second": {"r²SCAN": -3.1, "HSE06": -3.1, "DD-PBE0": -3.2, "HISS": -4.4, "HSE06, relaxed": -3.2}, "range_in_decades": 1.4}, "250 °C": {"prefactor_THz": 69.0, "log10_of_the_rate_per_second": {"r²SCAN": 1.7, "HSE06": 1.7, "DD-PBE0": 1.7, "HISS": 0.8, "HSE06, relaxed": 1.7}, "range_in_decades": 1.0}, "400 °C": {"prefactor_THz": 65.0, "log10_of_the_rate_per_second": {"r²SCAN": 4.4, "HSE06": 4.4, "DD-PBE0": 4.3, "HISS": 3.6, "HSE06, relaxed": 4.4}, "range_in_decades": 0.8}}}], "barriers_of_the_other_hops_that_were_found,_in_r²SCAN_at_the_lower_cutoff_eV": [1.44, 2.36]}, {"charge": "0", "start": {"it_is": "a peroxide ion", "bonds": ["O–O at 1.506 Å"], "its_anions": [{"atom": "O", "its_metals_(and_how_many_O_each_has)": "In at 2.13 Å (6 O), In at 2.44 Å (6 O)", "Bader_charge_e": -0.68}, {"atom": "O", "its_metals_(and_how_many_O_each_has)": "Zn at 1.97 Å (4 O), Zn at 2.07 Å (5 O), In at 2.22 Å (6 O)", "Bader_charge_e": -0.74}]}, "other_charges'_lowest_forms,_with_electrons_at_the_conduction_edge": {"−1": {"away_Å": 1.2, "over_this_start,_with_that_move_but_no_barrier_eV": {"HSE06, relaxed": -0.46}}, "−2": {"away_Å": 1.4, "over_this_start,_with_that_move_but_no_barrier_eV": {"r²SCAN": -1.62, "HSE06": -1.95, "DD-PBE0": -2.59, "HISS": -2.88, "HSE06, relaxed": -1.98}}}, "search": "36 relaxations at neighbouring places, 14 NEBs and 19 saddles, some of which may be the same", "hops": [{"hop": "the O–O bond passes to another pair of O", "saddles_on_the_way": 2, "film's_change": {"furthest_move": "O by 2.67 Å", "move_over_0.5_Å": "3 O and 1 Zn", "bonds_broken": "2 In–O and 2 Zn–O", "bonds_made": "2 In–O and 3 Zn–O"}, "saddle": {"its_unstable_mode_moves_most": "O", "bonds": ["O–O at 1.961 Å", "O–O at 1.974 Å"], "its_anions": [{"atom": "O", "its_metals_(and_how_many_O_each_has)": "Zn at 2.06 Å (4 O), Zn at 2.13 Å (5 O), Zn at 2.21 Å (5 O)", "Bader_charge_e": -0.69}, {"atom": "O", "its_metals_(and_how_many_O_each_has)": "Zn at 1.97 Å (5 O), Zn at 2.01 Å (4 O), Zn at 2.03 Å (5 O), In at 2.57 Å (5 O)", "Bader_charge_e": -1.02}, {"atom": "O", "its_metals_(and_how_many_O_each_has)": "Zn at 1.98 Å (4 O), In at 2.18 Å (5 O), In at 2.20 Å (6 O)", "Bader_charge_e": -1.05}], "moving_O's_metals": "Zn at 2.06 Å (4 O), Zn at 2.13 Å (5 O), Zn at 2.21 Å (5 O)", "atoms_within_3.5_Å_of_the_moving_O_xyz": "O 0.00 0.00 0.00; O 0.06 -1.46 1.31; O -0.25 1.46 -1.31; Zn 1.94 0.66 -0.20; Zn -0.50 0.34 2.04; Zn -1.23 -1.82 -0.14; Zn -0.26 2.83 0.12; O 2.04 -0.10 -2.01; O 0.24 2.21 1.90; Zn 2.03 -1.83 1.28; Zn 1.17 -1.96 -2.03; O -0.82 -2.05 -2.17; O 2.86 -0.10 1.46; O -2.48 0.54 2.11; O 1.94 -2.72 -0.37", "imaginary_wavenumber_cm⁻¹": 264}, "end": {"it_is": "a peroxide ion", "bonds": ["O–O at 1.504 Å"], "its_anions": [{"atom": "O", "its_metals_(and_how_many_O_each_has)": "Zn at 2.03 Å (4 O), Zn at 2.23 Å (5 O), In at 2.33 Å (5 O), Zn at 2.46 Å (5 O)", "Bader_charge_e": -0.73}, {"atom": "O", "its_metals_(and_how_many_O_each_has)": "Zn at 1.97 Å (5 O), Zn at 2.00 Å (4 O), Zn at 2.39 Å (5 O)", "Bader_charge_e": -0.71}]}, "end_over_the_start_eV": {"r²SCAN": 0.45, "HSE06": 0.45, "DD-PBE0": 0.45, "HISS": 0.45, "HSE06, relaxed": 0.45}, "barrier_eV": {"r²SCAN": 0.86, "HSE06": 1.23, "DD-PBE0": 1.26, "HISS": 1.54, "HSE06, relaxed": 1.22}, "barrier's_range_across_methods": {"eV": 0.68, "percent_of_their_mean": 56}, "zero-point_change_eV": -0.05, "rates": {"100 °C": {"prefactor_THz": 27.0, "log10_of_the_rate_per_second": {"r²SCAN": 1.8, "HSE06": -3.2, "DD-PBE0": -3.6, "HISS": -7.4, "HSE06, relaxed": -3.0}, "range_in_decades": 9.2}, "250 °C": {"prefactor_THz": 22.0, "log10_of_the_rate_per_second": {"r²SCAN": 5.1, "HSE06": 1.5, "DD-PBE0": 1.2, "HISS": -1.5, "HSE06, relaxed": 1.6}, "range_in_decades": 6.5}, "400 °C": {"prefactor_THz": 20.0, "log10_of_the_rate_per_second": {"r²SCAN": 6.9, "HSE06": 4.1, "DD-PBE0": 3.9, "HISS": 1.8, "HSE06, relaxed": 4.2}, "range_in_decades": 5.1}}}], "barriers_of_the_other_hops_that_were_found,_in_r²SCAN_at_the_lower_cutoff_eV": [1.04, 1.38, 1.4, 1.48, 1.86], "notes": ["In r²SCAN, HSE06, DD-PBE0, HISS and relaxed HSE06, another charge's lowest form lies under the top of every hop that was found, so it may sooner change its charge in a film that has free electrons. Doing so in place may take more."]}], "note_on_the_runs": "A run of rough relaxations has up to four, with the time of all and the steps of the longest.", "run_times": ["rough r²SCAN relaxations of a search, in our DFT code, 15 runs (151 atoms): 308 to 926 s each on 4 vCPUs (AMD EPYC, AMD EPYC 9755, Intel Xeon).", "rough r²SCAN bands, with their saddles and descents, in our DFT code, 31 runs (151 atoms): 122 to 3,448 s each on 4 vCPUs (AMD EPYC, AMD EPYC 9755, Intel Xeon).", "r²SCAN saddle search and single point, in our DFT code, 3 runs (151 atoms): 189 to 390 s each on 8 vCPUs (AMD EPYC, AMD EPYC 9755).", "single points in HSE06, DD-PBE0, HISS, with the search for lower states, in our DFT code, 5 runs (151 atoms): 492 to 911 s each on 16 vCPUs (AMD EPYC, AMD EPYC 9755, Intel Xeon).", "HSE06 saddle search and single point, in our DFT code, 2 runs (151 atoms): 370 to 710 s each on 16 vCPUs (AMD EPYC, AMD EPYC 9755).", "r²SCAN relaxation and single point, in our DFT code, 3 runs (151 atoms): 154 to 187 s each on 8 vCPUs (AMD EPYC, AMD EPYC 9755).", "HSE06 relaxation and single point, in our DFT code, 3 runs (151 atoms): 273 to 820 s each on 16 vCPUs (AMD EPYC, Intel Xeon 6975P-C, Intel Xeon Platinum 8488C).", "the whole cell's rough r²SCAN force constants, by finite differences, in our DFT code, 5 runs (151 atoms): 8,031 to 12,681 s each on 4 vCPUs (AMD EPYC, Intel Xeon).", "single points in HSE06, DD-PBE0, HISS, with the search for lower states, in our DFT code (151 atoms): 38 s on one H100.", "HSE06 saddle search and single point, in our DFT code (151 atoms): 26 s on one H100.", "the whole cell's rough r²SCAN force constants, by finite differences, in our DFT code (151 atoms): 135 s on one H100.", "single points in r²SCAN, HSE06, DD-PBE0, HISS, with the search for lower states, in our DFT code, 2 runs (151 atoms): 36 to 48 s each on one H100."]}